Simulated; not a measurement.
{"material": "Fd-3m MgRh₂O₄(100) on I-4 Cu₂ZnGeTe₄(001)", "family": "junctions of semiconductors and insulators", "design": {"substrate": "Cu2ZnGeTe4", "film": "MgRh2O4", "fit": 1}, "method": "One abrupt interface between two stoichiometric slabs in vacuum, at 0 K, with the film strained to the substrate. Indices are on the axes of each space group's standard setting. Each crystal was relaxed beforehand in r²SCAN+rVV10 in VASP. The learned potential PET-MAD ranked its faces and endings, and with D3 chose the arrangement, and but for magnetic metals and some other magnets set the film's thinning and inner displacements and each slab's far face, which DFT holds as they are. r²SCAN+rVV10 in our DFT code (PAW, 480 eV, dipole correction) relaxed up to 6 Å on each side of the interface, and the same atoms of each slab alone, for up to three pairs of endings. The values are those of the pair with the highest work of separation less the cost of its two cuts, which is the potential's less what the bare slabs gain in DFT. A further search with PET-MAD and D3 then tried MgRh₂O₄(100) ending in a chessboard of its tetrahedral cations, which needs a doubled cell. Its best pair of endings was relaxed in the same way, with its next if that was within 0.5 J/m², unless the potential put them over 1.5 J/m² behind the first search's best. They're ranked against single points of the first search's leading pair on that build, whose relaxed bare substrate they use where they share it. In that ranking the cuts' costs are from the bare slabs' DFT energies, with the potential's allowance for one face of a slab having relaxed more than the other. Any lead of under 0.4 J/m² then counts as a tie. Band edges are those of the unstrained bulk crystals in HSE06, plus any spin–orbit shift, lined up by the atoms' potentials in each slab's middle, and followed to the interface along any field there. The spin–orbit shifts of Cu₂ZnGeTe₄ are HSE06's own, on that build. They're how far the whole zone's edges move, against the mean potential, when the coupling is turned on. The spin–orbit shifts of MgRh₂O₄ are from r²SCAN in VASP. A bare slab's levels follow its field only until a band edge reaches the Fermi level, but the dipole follows it all the way, as the joined cell's levels do.", "check_against_measurements": {"summary": "The valence offsets were compared with published measurements on 103 pairs, whatever face was measured, and the conduction offsets on 40, many of them derived from measured gaps. They were 0.91 and 0.93 eV off (root mean square). Half of the valence offsets were within 0.38 eV, but 19 missed by over 1 eV, and the worst by 3.9 eV. Sorted afterwards, those with a face that is said to be made neutral by a partly filled plane, or with a warning of a field, did no better than predicting no change, and those with a gap of over 6 eV were about 1.2 eV off. The work and the dipole are unchecked. About a fifth of the library was added after this comparison: most of its magnets, ordered alloys and semimetals, every crystal of over 24 atoms, and those with Pr, Nd or a noble gas.", "properties": {"valence offset": {"bar": "missed, with a mean error in a change of 0.92 eV, against a bar of 0.35 and 1.76 for predicting no change", "least_change_taken_as_resolved": "0.95 eV"}, "conduction offset": {"bar": "missed, with a mean error in a change of 0.70 eV, against a bar of 0.35 and 1.42 for predicting no change", "least_change_taken_as_resolved": "0.95 eV"}}}, "known_limit": "Our DFT code often warns that a k-mesh, which is shifted off Γ, lacks the crystal's symmetry. For 107 bulk crystals with that warning, the HSE06 gaps were within 0.1 eV of VASP's. Its effect on the slabs is untested.", "warnings": ["Nothing tests how far the two crystals would react in time, or whether this interface could be grown. Other faces, endings or oxygen contents can give very different values."], "caution": "Some of these results are doubtful; see the notes after them.", "substrate": {"formula": "Cu2ZnGeTe4", "space_group": "I-4", "lattice_lengths_A": [5.994, 5.994, 11.93], "face": "(001)", "cells_in_the_ending": 2, "outer_planes_before_relaxing": "CuGe, Te₄ at 1.5 Å, Cu₂Zn₂ at 3.0 Å", "on_the_relaxed_bare_face": "each element's outermost atom lies at a depth of 0.0 Å for Ge, 0.2 Å for Te, 0.4 Å for Cu and 1.7 Å for Zn", "hse06_gap_eV": 0.33, "r2scan_rvv10_gap_without_spin_orbit_coupling_eV": 0.05, "spin_orbit_coupling_included": true, "bare_ionisation_energy_eV": null, "bare_electron_affinity_eV": null}, "film": {"formula": "MgRh2O4", "space_group": "Fd-3m", "lattice_lengths_A": [8.526, 8.526, 8.526], "face": "(100)", "cells_in_the_ending": 2, "outer_planes_before_relaxing": "Mg, Rh₄O₈ at 1.1 Å, Mg₂ at 2.1 Å", "on_the_relaxed_bare_face": "each element's outermost atom lies at a depth of 0.0 Å for O, 0.1 Å for Rh and 0.3 Å for Mg", "note": "The lattice lengths are the unstrained crystal's, and the bare levels the strained film's.", "hse06_gap_eV": 3.12, "r2scan_rvv10_gap_without_spin_orbit_coupling_eV": 1.57, "spin_orbit_coupling_included": true, "bare_ionisation_energy_eV": 5.57, "bare_electron_affinity_eV": 2.45}, "fit": "2 cells of MgRh₂O₄(100) on 2 of Cu₂ZnGeTe₄(001), with [010] along [110], in 71.9 Å² and 218 atoms; the film is strained by −0.6% and −0.6% in the plane and +0.7% along its normal", "values": {"valence_offset_eV": -1.28, "conduction_offset_eV": 1.51, "work_of_separation_J_per_m2": 1.37, "shortest_distance_across_A": 1.87, "interface_dipole_eV": null, "alignment": "straddling (type I), with the lower conduction edge in Cu₂ZnGeTe₄ and the higher valence edge in Cu₂ZnGeTe₄"}, "standard_errors": {"work_of_separation_J_per_m2": 0.39, "valence_offset_eV": 0.08, "conduction_offset_eV": 0.08, "interface_dipole_eV": null, "shortest_distance_across_A": 0.04}, "definitions": {"valence_offset_eV": "The film's valence edge less the substrate's.", "conduction_offset_eV": "The film's conduction edge less the substrate's.", "work_of_separation_J_per_m2": "The energy to part the interface into two relaxed slabs, with the film still strained.", "shortest_distance_across_A": "The shortest distance between an atom of the substrate and one of the film.", "interface_dipole_eV": "How far joining raises the film's levels against the substrate's, from where a common vacuum level puts them.", "standard_errors": "Rough allowances for tied endings, a field in a slab, charge in r²SCAN's bands or a semimetal's gap on the k-mesh. They aren't statistical, and leave out the method's own error."}, "search": ["the learned potential PET-MAD, with D3's dispersion, relaxed 48 placings of 2 pairs of endings in its first search and 32 more in its further one, and has a work of separation of 1.25 J/m² for the reported placing", "Cu₂ZnGeTe₄(001) is made neutral by a partly filled outer plane, and ends, before relaxing and in 2 cells of its face, in CuGe, Te₄ at 1.5 Å, Cu₂Zn₂ at 3.0 Å", "MgRh₂O₄(100) is made neutral by a partly filled outer plane, and ends, before relaxing and in 2 cells of its face, in Mg, Rh₄O₈ at 1.1 Å, Mg₂ at 2.1 Å"], "other_endings": null, "bonding": "shortest distance across 1.87 Å (O–Ge, the film's atom first); contacts within 1.17 times their covalent radii and 0.7 Å of both atoms' shortest: O–Ge 2.8 per nm² at 1.87–1.89 Å, O–Cu 1.4 per nm² at 1.97 Å, Rh–Te 5.6 per nm² at 2.67–2.83 Å, Mg–Te 2.8 per nm² at 2.80 Å", "structure": {"cell_A": [[5.994, 5.994, 0.0], [-5.994, 5.994, 0.0], [0.0, 0.0, 60.48]], "symbols": "Cu Ge Te Te Te Te Cu Zn Cu Zn Te Te Te Te Cu Ge Cu Ge Te Te Te Te Cu Zn Cu Zn Te Te Te Te Cu Ge Cu Ge Te Te Te Te Cu Zn Cu Zn Te Te Te Te Cu Ge Cu Ge Te Te Te Te Cu Zn Cu Zn Te Te Te Te Cu Ge Mg O O O O Rh Rh Rh Rh O O O O Mg Mg O O O O Rh Rh Rh Rh O O O O Mg Mg O O O O Rh Rh Rh Rh O O O O Mg Mg O O O O Rh Rh Rh Rh O O O O Mg Mg O O O O Rh Rh Rh Rh O O O O Mg Mg O O O O Rh Rh Rh Rh O O O O Mg Mg O O O O Rh Rh Rh Rh O O O O Mg Mg O O O O Rh Rh Rh Rh O O O O Mg Mg O O O O Rh Rh Rh Rh O O O O Mg Mg O O O O Rh Rh Rh Rh O O O O Mg Mg O O O O Rh Rh Rh Rh O O O O Mg", "substrate_atoms": 64, "positions_from_the_learned_potential_A": [[3.64, 6.53, 8.72], [1.37, 9.97, 7.6], [1.09, 2.09, 7.93], [-1.35, 10.32, 7.91], [1.43, 7.29, 7.71], [-1.07, 3.93, 7.94], [2.97, 3.02, 9.42], [0.06, 0.18, 9.41], [2.91, 8.94, 9.34], [-0.08, 5.89, 9.43], [-1.58, 1.62, 11.01], [1.46, 10.46, 10.89], [-1.52, 7.54, 10.88], [1.53, 4.44, 10.98], [0.0, 3.0, 12.45], [-3.0, 5.99, 12.45], [0.0, 8.99, 12.45], [3.0, 5.99, 12.45], [-1.43, 10.49, 13.96], [1.43, 1.49, 13.96], [-1.43, 4.5, 13.96], [1.43, 7.49, 13.96], [-0.0, 0.0, 15.43], [-3.0, 8.99, 15.43], [0.0, 5.99, 15.43], [-3.0, 3.0, 15.43], [1.49, 4.56, 16.91], [-1.49, 7.43, 16.91], [-4.5, 4.56, 16.91], [4.5, 7.43, 16.91], [3.0, 5.99, 18.42], [-0.0, 8.99, 18.42], [-3.0, 5.99, 18.42], [-0.0, 3.0, 18.42], [-4.43, 7.5, 19.92], [4.43, 4.49, 19.92], [1.56, 7.5, 19.92], [-1.56, 4.49, 19.92], [-3.0, 8.99, 21.4], [-0.0, 0.0, 21.4], [3.0, 8.99, 21.4], [0.0, 5.99, 21.4], [-1.5, 1.56, 22.87], [1.5, 10.42, 22.87], [-1.5, 7.56, 22.87], [1.5, 4.43, 22.87], [0.0, 3.0, 24.38], [-3.0, 5.99, 24.38], [0.0, 8.99, 24.38], [3.0, 5.99, 24.38], [-1.37, 10.51, 25.88], [1.33, 1.46, 25.88], [-1.37, 4.51, 25.88], [1.41, 7.5, 25.89], [0.03, 11.95, 27.54], [2.92, 3.03, 27.16], [-0.0, 6.03, 27.49], [-2.95, 2.98, 27.3], [1.97, 4.84, 28.79], [-1.88, 7.41, 28.8], [-4.31, 4.5, 28.85], [4.31, 7.32, 28.9], [-0.41, 5.48, 29.86], [-0.27, 3.18, 30.36], [-3.2, 7.4, 52.63], [1.1, 5.94, 52.86], [4.48, 5.94, 52.87], [-4.7, 5.93, 52.88], [-1.71, 5.93, 52.88], [-0.22, 1.41, 52.81], [-0.2, 4.46, 52.81], [-0.2, 7.41, 52.81], [-0.22, 10.46, 52.81], [-1.62, 8.9, 52.72], [1.21, 2.91, 52.72], [-1.62, 2.97, 52.72], [1.2, 8.97, 52.72], [2.79, 5.93, 51.9], [-3.21, 4.47, 52.63], [-0.24, 4.33, 50.85], [-0.24, 7.54, 50.85], [-0.17, 10.32, 50.85], [-0.17, 1.55, 50.85], [1.28, 2.98, 50.68], [-1.69, 2.9, 50.68], [1.28, 8.89, 50.68], [-1.69, 8.97, 50.68], [2.79, 7.51, 50.59], [2.79, 4.36, 50.59], [-3.2, 7.64, 50.61], [-3.2, 4.24, 50.61], [-0.24, 5.94, 49.68], [5.83, 5.94, 49.68], [-1.82, 8.95, 48.61], [1.41, 8.91, 48.61], [-1.82, 2.92, 48.61], [1.41, 2.96, 48.61], [-3.2, 4.43, 48.55], [-3.2, 7.44, 48.56], [2.79, 4.45, 48.55], [2.79, 7.42, 48.55], [1.37, 5.93, 48.47], [-1.81, 5.94, 48.46], [-4.59, 5.93, 48.46], [4.21, 5.94, 48.47], [-0.2, 8.93, 47.48], [-0.2, 2.94, 47.48], [-3.2, 7.33, 46.5], [2.79, 4.54, 46.5], [2.79, 7.33, 46.5], [-3.2, 4.54, 46.5], [-1.7, 5.93, 46.41], [-4.7, 5.93, 46.41], [4.29, 5.93, 46.41], [1.29, 5.93, 46.41], [-0.2, 10.53, 46.31], [-0.2, 7.33, 46.31], [-0.2, 4.54, 46.31], [-0.2, 1.34, 46.31], [2.79, 2.94, 45.33], [2.79, 8.93, 45.33], [1.19, 5.93, 44.36], [4.39, 5.93, 44.36], [-4.8, 5.93, 44.36], [-1.6, 5.93, 44.36], [-0.2, 1.44, 44.26], [-0.2, 4.44, 44.26], [-0.2, 7.43, 44.26], [-0.2, 10.43, 44.26], [-1.6, 8.93, 44.17], [1.19, 2.94, 44.17], [-1.6, 2.94, 44.17], [1.19, 8.93, 44.17], [2.79, 5.93, 43.19], [-3.2, 5.93, 43.19], [-0.2, 4.33, 42.21], [-0.2, 7.53, 42.21], [-0.2, 10.33, 42.21], [-0.2, 1.54, 42.21], [1.29, 2.94, 42.11], [-1.7, 2.94, 42.11], [1.29, 8.93, 42.11], [-1.7, 8.93, 42.11], [2.79, 7.54, 42.02], [2.79, 4.33, 42.02], [-3.2, 7.54, 42.02], [-3.2, 4.33, 42.02], [-0.2, 5.93, 41.04], [5.79, 5.93, 41.04], [-1.81, 8.93, 40.06], [1.4, 8.93, 40.06], [-1.81, 2.94, 40.06], [1.4, 2.94, 40.06], [-3.2, 4.44, 39.97], [-3.2, 7.43, 39.97], [2.79, 4.44, 39.97], [2.79, 7.43, 39.97], [1.4, 5.93, 39.87], [-1.81, 5.93, 39.87], [-4.6, 5.93, 39.87], [4.19, 5.93, 39.87], [-0.2, 8.93, 38.89], [-0.2, 2.94, 38.89], [-3.2, 7.33, 37.92], [2.79, 4.54, 37.92], [2.79, 7.33, 37.92], [-3.2, 4.54, 37.92], [-1.7, 5.93, 37.82], [-4.7, 5.93, 37.82], [4.29, 5.93, 37.82], [1.29, 5.93, 37.82], [-0.2, 10.53, 37.73], [-0.2, 7.33, 37.73], [-0.2, 4.54, 37.73], [-0.2, 1.34, 37.73], [2.79, 2.94, 36.75], [2.79, 8.93, 36.75], [1.2, 5.94, 35.76], [4.39, 5.94, 35.77], [-4.8, 5.93, 35.77], [-1.6, 5.93, 35.76], [-0.2, 1.43, 35.68], [-0.2, 4.43, 35.68], [-0.2, 7.44, 35.68], [-0.2, 10.43, 35.67], [-1.6, 8.93, 35.58], [1.2, 2.93, 35.55], [-1.59, 2.93, 35.6], [1.19, 8.94, 35.59], [2.81, 5.92, 34.56], [-3.21, 5.95, 34.56], [-0.2, 4.3, 33.65], [-0.2, 7.58, 33.65], [-0.2, 10.33, 33.63], [-0.21, 1.53, 33.64], [1.28, 2.91, 33.5], [-1.7, 2.93, 33.57], [1.31, 8.95, 33.54], [-1.72, 8.95, 33.51], [2.78, 7.56, 33.43], [2.76, 4.3, 33.42], [-3.21, 7.55, 33.37], [-3.16, 4.32, 33.44], [-0.17, 5.95, 32.59], [5.82, 5.93, 32.44], [-1.81, 9.01, 31.48], [1.43, 8.92, 31.51], [-1.73, 2.92, 31.55], [1.29, 2.85, 31.4], [-3.24, 4.45, 31.33], [-3.09, 7.4, 31.28], [2.7, 4.47, 31.33], [2.88, 7.39, 31.37], [1.4, 6.01, 31.45], [-1.74, 5.88, 31.38], [-4.49, 5.97, 31.44], [4.1, 5.84, 31.51], [-0.17, 9.01, 30.37]], "relaxed_positions_A": [[3.64, 6.53, 8.72], [1.37, 9.97, 7.6], [1.09, 2.09, 7.93], [-1.35, 10.32, 7.91], [1.43, 7.29, 7.71], [-1.07, 3.93, 7.94], [2.97, 3.02, 9.42], [0.06, 0.18, 9.41], [2.91, 8.94, 9.34], [-0.08, 5.89, 9.43], [-1.58, 1.62, 11.01], [1.46, 10.46, 10.89], [-1.52, 7.54, 10.88], [1.53, 4.44, 10.98], [0.0, 3.0, 12.45], [-3.0, 5.99, 12.45], [0.0, 8.99, 12.45], [3.0, 5.99, 12.45], [-1.43, 10.49, 13.96], [1.43, 1.49, 13.96], [-1.43, 4.5, 13.96], [1.43, 7.49, 13.96], [0.0, 0.0, 15.43], [-3.0, 8.99, 15.43], [0.0, 5.99, 15.43], [-3.0, 3.0, 15.43], [1.49, 4.56, 16.91], [-1.49, 7.43, 16.91], [-4.5, 4.56, 16.91], [4.5, 7.43, 16.91], [3.0, 5.99, 18.42], [0.0, 8.99, 18.42], [-3.0, 5.99, 18.42], [0.0, 3.0, 18.42], [-4.43, 7.5, 19.92], [4.43, 4.49, 19.92], [1.56, 7.5, 19.92], [-1.56, 4.49, 19.92], [-3.0, 8.99, 21.4], [0.0, 0.0, 21.4], [3.0, 8.99, 21.4], [0.0, 5.99, 21.4], [-1.5, 1.56, 22.87], [1.5, 10.42, 22.87], [-1.5, 7.56, 22.87], [1.5, 4.43, 22.87], [0.0, 3.0, 24.38], [-3.0, 5.99, 24.38], [0.0, 8.99, 24.38], [3.0, 5.99, 24.38], [-1.39, 10.51, 25.91], [1.29, 1.43, 25.86], [-1.37, 4.49, 25.88], [1.39, 7.49, 25.9], [0.02, 11.96, 27.56], [2.88, 3.0, 27.12], [-0.07, 6.05, 27.48], [-2.96, 2.98, 27.3], [1.82, 4.72, 28.84], [-1.85, 7.48, 28.81], [-4.3, 4.5, 28.85], [4.29, 7.33, 28.91], [-0.48, 5.46, 29.89], [-0.21, 3.08, 30.36], [-3.17, 7.4, 52.66], [1.13, 5.94, 52.88], [4.51, 5.94, 52.89], [-4.67, 5.93, 52.9], [-1.68, 5.94, 52.9], [-0.19, 1.42, 52.83], [-0.17, 4.47, 52.83], [-0.17, 7.41, 52.83], [-0.19, 10.46, 52.83], [-1.59, 8.91, 52.74], [1.24, 2.91, 52.74], [-1.59, 2.97, 52.74], [1.23, 8.97, 52.74], [2.82, 5.94, 51.93], [-3.18, 4.47, 52.65], [-0.21, 4.33, 50.87], [-0.21, 7.55, 50.87], [-0.14, 10.32, 50.87], [-0.14, 1.55, 50.87], [1.32, 2.98, 50.7], [-1.66, 2.9, 50.7], [1.31, 8.89, 50.7], [-1.66, 8.98, 50.7], [2.82, 7.51, 50.61], [2.82, 4.37, 50.61], [-3.17, 7.64, 50.63], [-3.17, 4.24, 50.63], [-0.21, 5.94, 49.7], [5.86, 5.94, 49.7], [-1.79, 8.95, 48.63], [1.44, 8.92, 48.63], [-1.79, 2.92, 48.64], [1.44, 2.96, 48.64], [-3.17, 4.43, 48.58], [-3.17, 7.44, 48.58], [2.82, 4.45, 48.57], [2.82, 7.42, 48.57], [1.4, 5.94, 48.49], [-1.78, 5.94, 48.49], [-4.56, 5.94, 48.49], [4.24, 5.94, 48.49], [-0.17, 8.93, 47.5], [-0.17, 2.94, 47.5], [-3.17, 7.33, 46.53], [2.82, 4.54, 46.53], [2.82, 7.33, 46.53], [-3.17, 4.54, 46.53], [-1.67, 5.94, 46.43], [-4.67, 5.94, 46.43], [4.32, 5.94, 46.43], [1.32, 5.94, 46.43], [-0.17, 10.53, 46.34], [-0.17, 7.33, 46.34], [-0.17, 4.54, 46.34], [-0.17, 1.34, 46.34], [2.82, 2.94, 45.36], [2.82, 8.93, 45.36], [1.22, 5.94, 44.38], [4.42, 5.94, 44.38], [-4.77, 5.94, 44.38], [-1.57, 5.94, 44.38], [-0.17, 1.44, 44.28], [-0.17, 4.44, 44.28], [-0.17, 7.43, 44.28], [-0.17, 10.43, 44.28], [-1.57, 8.93, 44.19], [1.22, 2.94, 44.19], [-1.57, 2.94, 44.19], [1.22, 8.93, 44.19], [2.82, 5.94, 43.21], [-3.17, 5.94, 43.21], [-0.17, 4.33, 42.23], [-0.17, 7.54, 42.23], [-0.17, 10.33, 42.23], [-0.17, 1.54, 42.23], [1.32, 2.94, 42.14], [-1.67, 2.94, 42.14], [1.32, 8.93, 42.14], [-1.67, 8.93, 42.14], [2.82, 7.54, 42.04], [2.82, 4.33, 42.04], [-3.17, 7.54, 42.04], [-3.17, 4.33, 42.04], [-0.17, 5.94, 41.06], [5.82, 5.94, 41.06], [-1.78, 8.93, 40.09], [1.43, 8.93, 40.09], [-1.78, 2.94, 40.09], [1.43, 2.94, 40.09], [-3.17, 4.44, 39.99], [-3.17, 7.43, 39.99], [2.82, 4.44, 39.99], [2.82, 7.43, 39.99], [1.43, 5.94, 39.9], [-1.78, 5.94, 39.9], [-4.57, 5.94, 39.9], [4.22, 5.94, 39.9], [-0.17, 8.93, 38.92], [-0.17, 2.94, 38.92], [-3.17, 7.33, 37.94], [2.82, 4.54, 37.94], [2.82, 7.33, 37.94], [-3.17, 4.54, 37.94], [-1.67, 5.94, 37.84], [-4.67, 5.94, 37.84], [4.32, 5.94, 37.84], [1.32, 5.94, 37.84], [-0.17, 10.53, 37.75], [-0.17, 7.33, 37.75], [-0.17, 4.54, 37.75], [-0.17, 1.34, 37.75], [2.82, 2.94, 36.77], [2.82, 8.93, 36.77], [1.23, 5.93, 35.79], [4.42, 5.94, 35.79], [-4.77, 5.94, 35.79], [-1.57, 5.93, 35.79], [-0.17, 1.44, 35.7], [-0.17, 4.43, 35.71], [-0.17, 7.44, 35.7], [-0.18, 10.43, 35.7], [-1.57, 8.93, 35.6], [1.24, 2.93, 35.57], [-1.57, 2.93, 35.61], [1.22, 8.94, 35.61], [2.84, 5.93, 34.58], [-3.18, 5.94, 34.58], [-0.17, 4.3, 33.67], [-0.17, 7.59, 33.68], [-0.17, 10.32, 33.66], [-0.18, 1.54, 33.67], [1.31, 2.91, 33.53], [-1.66, 2.94, 33.57], [1.34, 8.95, 33.55], [-1.69, 8.95, 33.53], [2.81, 7.56, 33.43], [2.8, 4.31, 33.41], [-3.18, 7.54, 33.39], [-3.12, 4.33, 33.43], [-0.14, 5.96, 32.62], [5.85, 5.93, 32.49], [-1.78, 9.01, 31.51], [1.46, 8.92, 31.53], [-1.66, 2.95, 31.55], [1.33, 2.86, 31.44], [-3.22, 4.46, 31.32], [-3.07, 7.39, 31.3], [2.73, 4.48, 31.35], [2.91, 7.4, 31.38], [1.44, 6.03, 31.47], [-1.69, 5.87, 31.39], [-4.47, 5.96, 31.47], [4.15, 5.85, 31.53], [-0.15, 9.05, 30.39]], "largest_force_eV_per_A": 0.038}, "notes_on_the_results": {"warnings": ["Cu₂ZnGeTe₄'s bare levels, and so the dipole, are those of its partly filled plane, and may be far from a real surface's. So may the line-up, where the crystals hardly bond.", "Spin–orbit coupling may close or invert Cu₂ZnGeTe₄'s gap, so its edges may be out by a few tenths of an eV.", "r²SCAN all but closes Cu₂ZnGeTe₄'s gap, so its edges are less sure.", "MgRh₂O₄'s bare levels, and so the dipole, are those of its partly filled plane, and may be far from a real surface's. So may the line-up, where the crystals hardly bond.", "The joined cell has rearranged, moving an atom of Cu in Cu₂ZnGeTe₄ by 2.6 Å, and another search could end elsewhere.", "Alone, the slab of Cu₂ZnGeTe₄ has rearranged, moving an atom of Cu by 1.8 Å. Its bare levels are that slab's, and the work is measured against it.", "Alone, the slab of MgRh₂O₄ has rearranged, moving an atom of Mg by 2.0 Å. Its bare levels are that slab's, and the work is measured against it.", "Another arrangement ties with the reported one, so its values could have come first.", "The comparison with measurements was made on an earlier build than this pair's runs, and wasn't repeated on theirs.", "The comparison with measurements had no search of the whole zone, and took every spin–orbit shift from r²SCAN, so it doesn't test how the edges of Cu₂ZnGeTe₄ are found here."], "why_null": "Values of bare_ionisation_energy_eV, bare_electron_affinity_eV, interface_dipole_eV and other_endings that aren't known to be sound are left out."}, "run_times": ["structure search with the learned potential PET-MAD and D3 (218 atoms): 731 s on 16 vCPUs (AMD EPYC).", "r²SCAN+rVV10 potentials and edges of a bulk crystal in our DFT code, 2 runs (8 to 14 atoms): 6 to 10 s each on 16 vCPUs (AMD EPYC).", "HSE06 band edges of a bulk crystal in our DFT code, 2 runs (8 to 14 atoms): 12 to 16 s each on 16 vCPUs (AMD EPYC).", "r²SCAN+rVV10 relaxation of a slab in our DFT code, 5 runs (64 to 218 atoms): 117 to 1,988 s each on 16 vCPUs (Intel Xeon).", "r²SCAN+rVV10 single point of a slab in our DFT code, 2 runs (218 atoms): 757 to 934 s each on 60 vCPUs (Intel Xeon).", "r²SCAN+rVV10 single point of a slab in our DFT code, 3 runs (64 to 154 atoms): 87 to 826 s each on 16 vCPUs (AMD EPYC, Intel Xeon).", "structure search with the learned potential PET-MAD and D3 (218 atoms): 654 s on 16 vCPUs (AMD EPYC).", "r²SCAN+rVV10 single point of a slab in our DFT code, 2 runs (218 atoms): 397 to 1,337 s each on 32 vCPUs (AMD EPYC, Intel Xeon).", "r²SCAN+rVV10 single point of a slab in our DFT code, 3 runs (64 to 154 atoms): 91 to 355 s each on 16 vCPUs (AMD EPYC, Intel Xeon).", "potentials and band edges of a bulk crystal in our DFT code, in r²SCAN+rVV10, 2 runs (8 to 14 atoms): 8 to 16 s each on 16 vCPUs (Intel Xeon).", "r²SCAN+rVV10 relaxation of a slab in our DFT code (218 atoms): 332 s on 32 vCPUs (AMD EPYC).", "r²SCAN+rVV10 relaxation of a slab in our DFT code (154 atoms): 85 s on 16 vCPUs (Intel Xeon).", "energies of bare slabs, with their faces cut and relaxed, in the learned potential PET-MAD with D3 (154 atoms): 153 s on 4 vCPUs (AMD EPYC).", "HSE06 band edges of Cu₂ZnGeTe₄, at listed points and over the zone, in our DFT code (8 atoms): 28 s on 16 vCPUs (Intel Xeon).", "HSE06 band edges of Cu₂ZnGeTe₄ over the zone, without and with spin–orbit coupling, each started from r²SCAN, in our DFT code (8 atoms): 284 s on 16 vCPUs (Intel Xeon).", "HSE06 band edges of MgRh₂O₄, at listed points and over the zone, in our DFT code (14 atoms): 19 s on 16 vCPUs (AMD EPYC)."]}